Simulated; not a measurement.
{"formula": "Ti5GaAl4", "space_group": "P4/mmm", "property": "plasma frequency and Fermi velocity", "method": {"name": "r²SCAN", "program": "The DFT code and BoltzTraP2 26.3.1", "known_error": "In our tests on 28 metals, its plasma frequencies missed the measured ones by 13% in the median and were mostly too high, most of all in the magnets Fe and FeSn, at 1.7 and 2.6 times the measured."}, "notes": ["BoltzTraP2 interpolated the bands from 155 irreducible k-points. The sums over the Fermi surface are at 300 K, without spin–orbit coupling. The plasma frequency is Drude's, unscreened. All electrons are taken to have one mean free path λ, which isn't calculated. Correlations that make electrons heavier are left out."], "structure": {"cell": {"a": 2.809, "c": 20.197}, "sites": [["Ti", "1a", 0, 0, 0], ["Ti", "2g", 0, 0, 0.2013], ["Ti", "2g", 0, 0, 0.4028], ["Ga", "1d", 0.5, 0.5, 0.5], ["Al", "2h", 0.5, 0.5, 0.1007], ["Al", "2h", 0.5, 0.5, 0.3021]], "relaxed_in": "r²SCAN", "starting_structure": "a guess, made by putting other elements into another crystal's structure, and relaxing or resizing it with learned potentials"}, "values": {"plasma_frequency_eV": 4.8, "rms_fermi_velocity_1e5_m_per_s": 4.3, "resistivity_times_mean_free_path_1e-16_ohm_m2": 9.73, "lowest_plasma_frequency_eV": 4.16, "highest_plasma_frequency_eV": 5.09, "resistivity_times_mean_free_path_along_best_axis_1e-16_ohm_m2": 8.43, "resistivity_times_mean_free_path_along_worst_axis_1e-16_ohm_m2": 14.1}, "ground_state": {"method": "r²SCAN", "program": "dft", "energy_above_hull_meV_per_atom": 6, "magnetic_order": "none"}, "notes_on_the_results": {"notes": ["The plasma frequency is 5.09 eV in the ab plane and 4.16 along c, with a root mean square of 4.80. On their own k-mesh, these sums have 0.76 states per eV and atom at the Fermi level.", "The resistivity times λ is 8.43 × 10⁻¹⁶ Ω m² in the ab plane and 14.1 along c, with a harmonic mean of 9.73."]}, "run_times": {"this_property": ["r²SCAN single point with band energies (10 atoms, 288 k-points, bands at 77 k-points): 11 s on 4 vCPUs (AMD EPYC).", "r²SCAN single point with band energies, 2 runs (10 atoms, 288 k-points): 11 s (bands at 155 k-points) and 13 s (bands at 320 k-points) on 16 vCPUs (AMD EPYC).", "BoltzTraP2, band interpolation and Boltzmann transport, 2 runs (10 atoms, 9 bands): 4 s (77 irreducible k-points) and 4 s (155 irreducible k-points) on 4 vCPUs (AMD EPYC).", "Together these used 7.7 vCPU-minutes."]}}